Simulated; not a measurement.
{"series": "Wet etching by OH⁻, with 3 further water molecules: Si–Si bonds of a centre with F in cages cut from silicon", "what_changes": "the site", "about": "These values are gathered from the members' own records, and the series may have further members that aren't given here. A pair of members is compared in the methods that have both. The methods disagree on it if two put it in opposite orders, each by more than any stated margin, and it's otherwise too close to tell if one is within that margin. Signs are counted likewise. A percentage is null where the mean size is within the margin. Agreement between methods doesn't show that they're right.", "quantities": [{"quantity": "the free-energy barrier at 25 °C, in kJ/mol, as the largest rise from the separate reactants, their complex or an intermediate", "methods_and_checks": ["Each cluster is a free molecule, whose name gives the bond that breaks after a dash, or as atoms 1 and 2 of its SMILES, and one step's rate isn't a film's etch rate. The functionals' values are def2-TZVPD single points by PySCF 2.15.1, in SMD water unless another continuum is named, on B3LYP-D4's structures, which a learned potential proposed, and with B3LYP-D4's vibrations. Any CCSD(T) is Psi4 1.11's DLPNO, with MP2's correction to the basis limit and ωB97M-V's solvation. The separate reactants are the cluster alone, and the etchant with its waters, each at 1 mol/L but for water, which is pure. Every method's barrier is along the path whose top is the lowest found by ωB97M-V, though it may start from a minimum beside that path, and every method's highest free energy is on that same path, which needn't be the lowest by the other methods. These calculations missed their check against measurements. ωB97M-V's barriers are 13 kJ/mol (17%) off on average for molecules in water, and order 49 of 53 clearly different pairs rightly, but its differences are about as far off as the measured ones are large. Against films' etch rates it's 27 kJ/mol (30%) off for Si, Ge and their compounds, and 44 (54%) too low for metals' oxides. It orders only 24 of 35 clear pairs of films rightly, and wrongly makes nitride faster than silica in dilute HF, and Ge slower than Si in H₂O₂.", "Water's own path also runs in such a bath, so a barrier above water's doesn't mean that this etchant slows the step."], "members": [{"member": "SiF–Si at a corner of a ten-atom cage cut from silicon and capped with H, as on a (111) face", "note": "Associative.", "ωB97M-V": 49.0, "PBE0-D3(BJ)": 51.9, "r²SCAN-D4": 45.8, "LC-ωPBE-D3(BJ)": 54.7, "ωB97M-V in C-PCM": 50.6}, {"member": "SiF₂–Si on an edge of a ten-atom cage cut from silicon and capped with H, as on a (100) face", "note": "Associative. Its record lists a doubt.", "ωB97M-V": 38.6, "PBE0-D3(BJ)": 45.7, "r²SCAN-D4": 39.0, "LC-ωPBE-D3(BJ)": 44.1, "ωB97M-V in C-PCM": 43.7}, {"member": "SiF–Si across the dimer of a nine-atom cage cut from Si(100) and capped with H", "note": "Associative.", "ωB97M-V": 37.4, "PBE0-D3(BJ)": 42.4, "r²SCAN-D4": 32.8, "LC-ωPBE-D3(BJ)": 42.5, "ωB97M-V in C-PCM": 40.0}, {"member": "SiF–Si under the dimer of a nine-atom cage cut from Si(100) and capped with H", "note": "Associative.", "ωB97M-V": 38.2, "PBE0-D3(BJ)": 42.4, "r²SCAN-D4": 33.2, "LC-ωPBE-D3(BJ)": 43.6, "ωB97M-V in C-PCM": 41.8}], "agreement": {"margin": 4.0, "all methods": {"on_each_member's_sign": {"agree": 4, "disagree": 0}, "on_each_pair's_order": {"agree": 3, "disagree": 0, "too_close_to_tell": 3}}, "PBE0-D3(BJ) against ωB97M-V": {"on_each_member's_sign": {"agree": 4, "disagree": 0}, "on_each_pair's_order": {"agree": 3, "disagree": 0, "too_close_to_tell": 3}, "mean_difference": 4.8, "mean_absolute_difference_as_percent_of_the_mean_size": 11.8, "mean_absolute_difference_in_changes_between_members_as_percent_of_their_mean_size": 38.1}, "r²SCAN-D4 against ωB97M-V": {"on_each_member's_sign": {"agree": 4, "disagree": 0}, "on_each_pair's_order": {"agree": 3, "disagree": 0, "too_close_to_tell": 3}, "mean_difference": -3.1, "mean_absolute_difference_as_percent_of_the_mean_size": 8.1, "mean_absolute_difference_in_changes_between_members_as_percent_of_their_mean_size": 50.0}, "LC-ωPBE-D3(BJ) against ωB97M-V": {"on_each_member's_sign": {"agree": 4, "disagree": 0}, "on_each_pair's_order": {"agree": 3, "disagree": 0, "too_close_to_tell": 3}, "mean_difference": 5.43, "mean_absolute_difference_as_percent_of_the_mean_size": 13.3, "mean_absolute_difference_in_changes_between_members_as_percent_of_their_mean_size": 5.4}, "ωB97M-V in C-PCM against ωB97M-V": {"on_each_member's_sign": {"agree": 4, "disagree": 0}, "on_each_pair's_order": {"agree": 3, "disagree": 0, "too_close_to_tell": 3}, "mean_difference": 3.22, "mean_absolute_difference_as_percent_of_the_mean_size": 7.9, "mean_absolute_difference_in_changes_between_members_as_percent_of_their_mean_size": 32.7}}}, {"quantity": "the path's highest free energy above the separate reactants at 25 °C, in kJ/mol", "methods_and_checks": ["Each cluster is a free molecule, whose name gives the bond that breaks after a dash, or as atoms 1 and 2 of its SMILES, and one step's rate isn't a film's etch rate. The functionals' values are def2-TZVPD single points by PySCF 2.15.1, in SMD water unless another continuum is named, on B3LYP-D4's structures, which a learned potential proposed, and with B3LYP-D4's vibrations. Any CCSD(T) is Psi4 1.11's DLPNO, with MP2's correction to the basis limit and ωB97M-V's solvation. The separate reactants are the cluster alone, and the etchant with its waters, each at 1 mol/L but for water, which is pure. Every method's barrier is along the path whose top is the lowest found by ωB97M-V, though it may start from a minimum beside that path, and every method's highest free energy is on that same path, which needn't be the lowest by the other methods. These calculations missed their check against measurements. ωB97M-V's barriers are 13 kJ/mol (17%) off on average for molecules in water, and order 49 of 53 clearly different pairs rightly, but its differences are about as far off as the measured ones are large. Against films' etch rates it's 27 kJ/mol (30%) off for Si, Ge and their compounds, and 44 (54%) too low for metals' oxides. It orders only 24 of 35 clear pairs of films rightly, and wrongly makes nitride faster than silica in dilute HF, and Ge slower than Si in H₂O₂.", "Water's own path also runs in such a bath, so a barrier above water's doesn't mean that this etchant slows the step."], "members": [{"member": "SiF–Si at a corner of a ten-atom cage cut from silicon and capped with H, as on a (111) face", "ωB97M-V": 49.0, "PBE0-D3(BJ)": 51.9, "r²SCAN-D4": 45.8, "LC-ωPBE-D3(BJ)": 54.7, "ωB97M-V in C-PCM": 50.6}, {"member": "SiF₂–Si on an edge of a ten-atom cage cut from silicon and capped with H, as on a (100) face", "ωB97M-V": 38.6, "PBE0-D3(BJ)": 45.7, "r²SCAN-D4": 39.0, "LC-ωPBE-D3(BJ)": 44.1, "ωB97M-V in C-PCM": 43.7}, {"member": "SiF–Si across the dimer of a nine-atom cage cut from Si(100) and capped with H", "ωB97M-V": 37.4, "PBE0-D3(BJ)": 42.4, "r²SCAN-D4": 32.8, "LC-ωPBE-D3(BJ)": 42.5, "ωB97M-V in C-PCM": 40.0}, {"member": "SiF–Si under the dimer of a nine-atom cage cut from Si(100) and capped with H", "ωB97M-V": 38.2, "PBE0-D3(BJ)": 42.4, "r²SCAN-D4": 33.2, "LC-ωPBE-D3(BJ)": 43.6, "ωB97M-V in C-PCM": 41.8}], "agreement": {"margin": 4.0, "all methods": {"on_each_member's_sign": {"agree": 4, "disagree": 0}, "on_each_pair's_order": {"agree": 3, "disagree": 0, "too_close_to_tell": 3}}, "PBE0-D3(BJ) against ωB97M-V": {"on_each_member's_sign": {"agree": 4, "disagree": 0}, "on_each_pair's_order": {"agree": 3, "disagree": 0, "too_close_to_tell": 3}, "mean_difference": 4.8, "mean_absolute_difference_as_percent_of_the_mean_size": 11.8, "mean_absolute_difference_in_changes_between_members_as_percent_of_their_mean_size": 38.1}, "r²SCAN-D4 against ωB97M-V": {"on_each_member's_sign": {"agree": 4, "disagree": 0}, "on_each_pair's_order": {"agree": 3, "disagree": 0, "too_close_to_tell": 3}, "mean_difference": -3.1, "mean_absolute_difference_as_percent_of_the_mean_size": 8.1, "mean_absolute_difference_in_changes_between_members_as_percent_of_their_mean_size": 50.0}, "LC-ωPBE-D3(BJ) against ωB97M-V": {"on_each_member's_sign": {"agree": 4, "disagree": 0}, "on_each_pair's_order": {"agree": 3, "disagree": 0, "too_close_to_tell": 3}, "mean_difference": 5.43, "mean_absolute_difference_as_percent_of_the_mean_size": 13.3, "mean_absolute_difference_in_changes_between_members_as_percent_of_their_mean_size": 5.4}, "ωB97M-V in C-PCM against ωB97M-V": {"on_each_member's_sign": {"agree": 4, "disagree": 0}, "on_each_pair's_order": {"agree": 3, "disagree": 0, "too_close_to_tell": 3}, "mean_difference": 3.22, "mean_absolute_difference_as_percent_of_the_mean_size": 7.9, "mean_absolute_difference_in_changes_between_members_as_percent_of_their_mean_size": 32.7}}}]}